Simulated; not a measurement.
{"formula": "YZnIn", "space_group": "P6_3mc", "property": "plasma frequency and Fermi velocity", "method": {"name": "r²SCAN", "program": "The DFT code and BoltzTraP2 26.3.1", "known_error": "In our tests on 28 metals, its plasma frequencies missed the measured ones by 13% in the median and were mostly too high, most of all in the magnets Fe and FeSn, at 1.7 and 2.6 times the measured."}, "notes": ["BoltzTraP2 interpolated the bands from 120 irreducible k-points. The sums over the Fermi surface are at 300 K, without spin–orbit coupling. The plasma frequency is Drude's, unscreened. All electrons are taken to have one mean free path λ, which isn't calculated. Correlations that make electrons heavier are left out."], "values": {"plasma_frequency_eV": 2.36, "rms_fermi_velocity_1e5_m_per_s": 6.08, "resistivity_times_mean_free_path_1e-16_ohm_m2": 55.5, "lowest_plasma_frequency_eV": 1.55, "highest_plasma_frequency_eV": 2.67, "resistivity_times_mean_free_path_along_best_axis_1e-16_ohm_m2": 44.0, "resistivity_times_mean_free_path_along_worst_axis_1e-16_ohm_m2": 116}, "structure": {"cell": {"a": 4.618, "c": 7.343}, "sites": [["Y", "2a", 0, 0, 0], ["Zn", "2b", "1/3", "2/3", 0.1923], ["In", "2b", "1/3", "2/3", 0.776]], "relaxed_in": "r²SCAN", "starting_structure": "a guess, made by putting other elements into another crystal's structure, and relaxing or resizing it with learned potentials"}, "ground_state": {"method": "r²SCAN", "program": "dft", "energy_above_hull_meV_per_atom": 0, "magnetic_order": "none"}, "notes_on_the_results": {"notes": ["The plasma frequency is 2.67 eV in the ab plane and 1.55 along c, with a root mean square of 2.36. On their own k-mesh, these sums have 0.13 states per eV and atom at the Fermi level.", "The resistivity times λ is 44.0 × 10⁻¹⁶ Ω m² in the ab plane and 116 along c, with a harmonic mean of 55.5."]}, "run_times": {"this_property": ["r²SCAN single point with band energies, 2 runs (6 atoms, 486 k-points): 13 s (bands at 56 k-points) and 17 s (bands at 120 k-points) on 4 vCPUs (AMD EPYC).", "r²SCAN single point with band energies (6 atoms, 486 k-points, bands at 320 k-points): 12 s on 16 vCPUs (AMD EPYC).", "BoltzTraP2, band interpolation and Boltzmann transport, 2 runs (6 atoms, 4 bands): 3 s (56 irreducible k-points) and 4 s (120 irreducible k-points) on 4 vCPUs (AMD EPYC).", "Together these used 5.7 vCPU-minutes."]}}